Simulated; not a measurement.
{"subject": "Diffusion of H along the Σ11 (113)[1-10] symmetric tilt boundary of Cu (fcc)", "series": ["Solutes and the host's own atoms diffusing along the Σ11 (113)[1-10] symmetric tilt boundary of Cu (fcc), in which the moving element changes", "Diffusion of H along grain boundaries of Cu (fcc), in which the boundary changes", "Diffusion of H along the Σ11 (113)[1-10] symmetric tilt boundary of metals, in which the host changes"], "method": "Plane-wave PAW r²SCAN, at a cutoff of 510 eV, with no spin–orbit coupling, zero-point energy, tunnelling or entropy. The periodic cell has 176 sites and one defect, 9.8 Å from its images. Its size is fixed, as are the atoms at its second boundary, 12.0 Å away. The perfect crystal's cell has 108 sites, and meshes that are about as dense. A learned potential proposed the defect's forms and the hops between them, some of several atoms at once, within about 4.5 Å of the boundary. An optimiser of ours then relaxed on r²SCAN's forces the forms that might be lowest, and the forms and saddles of the lowest routes, aiming at 0.03 eV/Å, on 4 k-points and with a Gaussian smearing of 0.25 eV. Those runs had no spin. Hops in which atoms pass from site to site in a ring round the cell were left out. Each relaxed hop was traced from end to end, in steps that move no atom by more than about 0.7 Å, so a short one may have no points but its ends and its top. No frequencies were calculated. Each energy is a single point on 30 k-points, with a search for lower electronic states, extrapolated from a smearing of 0.15 eV. There the program solves a few k-points and interpolates to the rest, and the search's trials take a coarser mesh. The other methods are such single points on r²SCAN's deciding structures, on 30 k-points, scaled to their own volume of Cu: PBEsol (480 eV, lengths × 0.9964) and RPBE (480 eV, lengths × 1.0269). Lengths, charges and moments are r²SCAN's. A route is a chain of hops that carries H on without end, at least partly along the named direction, and its migration barrier is its highest point over that defect's lowest form. Each activation energy counts from the lowest state in its own cell, so where the boundary binds the mover it can have a higher one than the crystal and still carry more. An activation energy adds the cost of forming that defect from the lowest state of H in the same cell, with the host's atoms taken from or given to the perfect crystal. H was made to travel only as an interstitial.", "known_errors": "In random cases without a gap, a second search, twice as hard and on another potential, changed the easiest direction's value by 0.03 eV on average (2% of the mean value), and by over 0.1 eV in 4 of 32, and the other direction's by 0.02 eV on average (1% of the mean value), and by over 0.1 eV in 3 of 32. In tests, mostly of metals' grain boundaries, a new search in a cell of about twice the area changed the easiest direction's value by 0.15 eV on average (8% of the mean value), and by over 0.1 eV in 7 of 12, and the other direction's by 0.13 eV on average (6% of the mean value), and by over 0.1 eV in 3 of 11. One ordered boundary or interface at 0 K isn't a real one, which is more disordered and has many routes.", "lab_check": "This sort missed its lab check, of activation energies in metals. Differences between guests in one metal were off by 0.41 eV, or 148% of their measured size. Differences between metals' self-diffusion were off by 0.50 eV, or 54% of their measured size. Most guests' measurements are of the triple product, which includes segregation, and were compared with the route's top over the guest in the perfect crystal. The median of three of our higher-energy boundaries stood for a polycrystal. Each was taken in its easiest direction, though a real polycrystal needs the harder ones too.", "clean_boundary": {"method": "r²SCAN", "crystal": "fcc", "sigma": 11, "disorientation_deg": 50.48, "energy_J_m2": 0.348, "excess_volume_A": 0.14, "work_of_separation_J_m2": 3.36, "roomiest_hole_radius_A": 1.92, "roomiest_hole_radius_in_the_bulk_A": 1.79, "repeat_in_coincidence_cells": 1, "found_by": "A search of 2,376 trials on interatomic potentials, ranked by the learned PET-MAD, varied the grains' slide, the boundary's number of atoms and its repeat, at the crystal's composition. r²SCAN relaxed the lowest candidates, and this is the lowest of those that ended soundly, or the simplest that ties with it."}, "in_the_perfect_crystal": [{"defect": "H on a site", "searched": {"PET-MAD": {"starts": 5, "forms": 1}, "r²SCAN": {"forms": 1}}, "forms": [{"form": "A", "H": {"neighbours_A": {"Cu": [1.69, 1.69, 1.69]}, "next_atom_beyond_those_A": 2.79, "Voronoi_volume_A3": 10.0, "from_the_nearest_Cu_site_A": 1.2, "Bader_charge_e": -0.24}, "over_the_lowest_form_eV": {"r²SCAN": 0.0}}], "lowest_form_over_the_lowest_state_of_H_here_eV": {"r²SCAN": 0.96, "PBEsol": 1.08, "RPBE": 0.84}}, {"defect": "H as an interstitial", "searched": {"PET-MAD": {"starts": 23, "forms": 2, "paths": 8}, "r²SCAN": {"forms": 2, "paths": 1}}, "forms": [{"form": "A", "H": {"neighbours_A": {"Cu": [1.83, 1.83, 1.83, 1.83, 1.83, 1.83]}, "next_atom_beyond_those_A": 3.11, "Voronoi_volume_A3": 6.1, "Bader_charge_e": -0.28}, "over_the_lowest_form_eV": {"r²SCAN": 0.0}}, {"form": "B", "H": {"neighbours_A": {"Cu": [1.64, 1.64, 1.64, 1.64]}, "next_atom_beyond_those_A": 2.98, "Voronoi_volume_A3": 7.0, "Bader_charge_e": -0.3}, "over_the_lowest_form_eV": {"r²SCAN": 0.21}}], "lowest_form_over_the_lowest_state_of_H_here_eV": {"r²SCAN": 0.0, "PBEsol": 0.0, "RPBE": 0.0}, "main_hops": [{"hop": 1, "between_forms": ["A", "B"], "atoms_that_move_A": [["H", 1.54]], "H_at_the_top": {"neighbours_A": {"Cu": [1.59, 1.59, 1.59]}, "next_atom_beyond_those_A": 2.13, "Voronoi_volume_A3": 6.9, "Bader_charge_e": -0.27}, "top_over_its_two_ends_eV": {"r²SCAN": [0.36, 0.15]}, "top_over_the_lowest_form_eV": {"r²SCAN": 0.36}}], "lowest_route_in_any_direction": {"hops_in_a_repeat": 2, "repeat_A": 2.53, "highest_hop": 1, "migration_barrier_eV": {"r²SCAN": 0.36, "PBEsol": 0.4, "RPBE": 0.31}}}], "at_the_boundary": [{"defect": "H on a site", "searched": {"PET-MAD": {"starts": 21, "forms": 5}, "r²SCAN": {"forms": 3}}, "forms": [{"form": "A", "H": {"height_A": 0.06, "neighbours_A": {"Cu": [1.73, 1.75, 1.75, 1.77]}, "next_atom_beyond_those_A": 2.85, "Voronoi_volume_A3": 9.4, "from_the_nearest_Cu_site_A": 1.67, "Bader_charge_e": -0.28}, "over_the_lowest_form_eV": {"r²SCAN": 0.0}}], "lowest_form_over_the_lowest_state_of_H_here_eV": {"r²SCAN": 0.8, "PBEsol": 0.92, "RPBE": 0.68}}, {"defect": "H as an interstitial", "searched": {"PET-MAD": {"starts": 63, "forms": 16, "paths": 246}, "r²SCAN": {"forms": 7, "paths": 5, "further_tops_looked_at": 19}}, "forms": [{"form": "A", "H": {"height_A": 0.0, "neighbours_A": {"Cu": [1.77, 1.79, 1.79, 1.79, 1.79]}, "next_atom_beyond_those_A": 2.82, "Voronoi_volume_A3": 7.0, "Bader_charge_e": -0.28}, "over_the_lowest_form_eV": {"r²SCAN": 0.0}}, {"form": "B", "H": {"height_A": 0.64, "neighbours_A": {"Cu": [1.77, 1.83, 1.83, 1.84, 1.84]}, "next_atom_beyond_those_A": 2.55, "Voronoi_volume_A3": 7.0, "Bader_charge_e": -0.26}, "over_the_lowest_form_eV": {"r²SCAN": 0.02}}, {"form": "C", "H": {"height_A": 0.02, "neighbours_A": {"Cu": [1.81, 1.81, 1.83, 2.07, 2.08, 2.1]}, "next_atom_beyond_those_A": 2.49, "Voronoi_volume_A3": 7.1, "Bader_charge_e": -0.23}, "over_the_lowest_form_eV": {"r²SCAN": 0.07}}, {"form": "D", "H": {"height_A": 1.31, "neighbours_A": {"Cu": [1.64, 1.64, 1.66, 1.67]}, "next_atom_beyond_those_A": 2.95, "Voronoi_volume_A3": 7.2, "Bader_charge_e": -0.31}, "over_the_lowest_form_eV": {"r²SCAN": 0.19}}, {"form": "E", "H": {"height_A": 0.79, "neighbours_A": {"Cu": [1.65, 1.65, 1.67, 1.67]}, "next_atom_beyond_those_A": 2.52, "Voronoi_volume_A3": 7.0, "Bader_charge_e": -0.31}, "over_the_lowest_form_eV": {"r²SCAN": 0.2}}, {"form": "F", "H": {"height_A": 0.0, "neighbours_A": {"Cu": [1.65, 1.66, 1.66, 1.66]}, "next_atom_beyond_those_A": 2.55, "Voronoi_volume_A3": 6.7, "Bader_charge_e": -0.31}, "over_the_lowest_form_eV": {"r²SCAN": 0.2}}], "lowest_form_over_the_lowest_state_of_H_here_eV": {"r²SCAN": 0.0, "PBEsol": 0.0, "RPBE": 0.0}, "main_hops": [{"hop": 1, "between_forms": ["B", "A"], "atoms_that_move_A": [["H", 1.52]], "H_at_the_top": {"height_A": 0.01, "neighbours_A": {"Cu": [1.82, 1.82, 1.83, 1.85]}, "next_atom_beyond_those_A": 2.19, "Voronoi_volume_A3": 7.1, "Bader_charge_e": -0.23}, "top_over_its_two_ends_eV": {"r²SCAN": [0.05, 0.07]}, "top_over_the_lowest_form_eV": {"r²SCAN": 0.07}}, {"hop": 2, "between_forms": ["F", "E"], "atoms_that_move_A": [["H", 0.92]], "H_at_the_top": {"height_A": 0.42, "neighbours_A": {"Cu": [1.63, 1.63, 1.63, 2.01, 2.03]}, "next_atom_beyond_those_A": 2.84, "Voronoi_volume_A3": 6.9, "Bader_charge_e": -0.3}, "top_over_its_two_ends_eV": {"r²SCAN": [0.06, 0.06]}, "top_over_the_lowest_form_eV": {"r²SCAN": 0.26}}, {"hop": 3, "between_forms": ["B", "D"], "atoms_that_move_A": [["H", 1.5]], "H_at_the_top": {"height_A": 1.04, "neighbours_A": {"Cu": [1.6, 1.61, 1.61]}, "next_atom_beyond_those_A": 2.13, "Voronoi_volume_A3": 7.4, "Bader_charge_e": -0.28}, "top_over_its_two_ends_eV": {"r²SCAN": [0.28, 0.11]}, "top_over_the_lowest_form_eV": {"r²SCAN": 0.29}}, {"hop": 4, "between_forms": ["B", "E"], "atoms_that_move_A": [["H", 1.5]], "H_at_the_top": {"height_A": 0.75, "neighbours_A": {"Cu": [1.6, 1.6, 1.61]}, "next_atom_beyond_those_A": 2.13, "Voronoi_volume_A3": 7.4, "Bader_charge_e": -0.28}, "top_over_its_two_ends_eV": {"r²SCAN": [0.3, 0.11]}, "top_over_the_lowest_form_eV": {"r²SCAN": 0.32}}, {"hop": 5, "between_forms": ["A", "F"], "atoms_that_move_A": [["H", 1.52]], "H_at_the_top": {"height_A": 0.0, "neighbours_A": {"Cu": [1.6, 1.61, 1.61]}, "next_atom_beyond_those_A": 2.11, "Voronoi_volume_A3": 7.2, "Bader_charge_e": -0.28}, "top_over_its_two_ends_eV": {"r²SCAN": [0.34, 0.14]}, "top_over_the_lowest_form_eV": {"r²SCAN": 0.34}}], "lowest_route_along_[1-10]": {"hops_in_a_repeat": 2, "repeat_A": {"[1-10]": 2.53, "[33-2]": 0.0}, "highest_hop": 3, "migration_barrier_eV": {"r²SCAN": 0.29, "PBEsol": 0.34, "RPBE": 0.25}}, "lowest_route_along_[33-2]": {"hops_in_a_repeat": 4, "repeat_A": {"[1-10]": 1.26, "[33-2]": 4.19}, "highest_hop": 5, "migration_barrier_eV": {"r²SCAN": 0.34, "PBEsol": 0.38, "RPBE": 0.29}}}], "result": {"in the perfect crystal": {"carried_in_r²SCAN_by": "H as an interstitial", "activation_energy_eV": {"r²SCAN": 0.36, "PBEsol": 0.4, "RPBE": 0.31}}, "along [1-10]": {"carried_in_r²SCAN_by": "H as an interstitial", "activation_energy_eV": {"r²SCAN": 0.29, "PBEsol": 0.34, "RPBE": 0.25}}, "along [33-2]": {"carried_in_r²SCAN_by": "H as an interstitial", "activation_energy_eV": {"r²SCAN": 0.34, "PBEsol": 0.38, "RPBE": 0.29}}, "segregation_energy_eV_negative_if_bound": {"r²SCAN": -0.11, "PBEsol": -0.1, "RPBE": -0.08}, "easiest_top_over_the_lowest_state_in_the_perfect_crystal_eV": {"r²SCAN": 0.18, "PBEsol": 0.24, "RPBE": 0.17}, "easiest_direction_less_the_perfect_crystal_eV": {"r²SCAN": -0.07, "PBEsol": -0.06, "RPBE": -0.06}, "agreement": "The methods agree on the sign. In r²SCAN, PBEsol and RPBE the activation energy is lower along the boundary. They span 0.01 eV, or 14% of the largest.", "with_the_segregation_energy_counted": {"about": "That difference plus the segregation energy is the change in the activation energy of the flux of H, while it's dilute and in equilibrium with the perfect crystal. A strongly bound one soon fills its sites, and then gains less.", "easiest_direction_less_the_perfect_crystal_eV": {"r²SCAN": -0.18, "PBEsol": -0.17, "RPBE": -0.14}, "agreement": "The methods agree on the sign. In r²SCAN, PBEsol and RPBE that flux has a lower activation energy along the boundary. They span 0.04 eV, or 22% of the largest."}, "log10_rates": {"about": "The common logarithm of (kT/h) exp(−E/kT), per second, with that activation energy as E. The prefactor is assumed, and entropies and correlation are left out, so it may be off by a few powers of ten.", "at_100_C": {"easiest direction": {"r²SCAN": 9.0, "PBEsol": 8.3, "RPBE": 9.5, "spread": 1.2}, "perfect crystal": {"r²SCAN": 8.0, "PBEsol": 7.5, "RPBE": 8.7, "spread": 1.2}}, "at_400_C": {"easiest direction": {"r²SCAN": 11.0, "PBEsol": 10.6, "RPBE": 11.3, "spread": 0.7}, "perfect crystal": {"r²SCAN": 10.5, "PBEsol": 10.2, "RPBE": 10.8, "spread": 0.6}}}}, "structures": {"of": "H as an interstitial, at the boundary, relaxed in r²SCAN", "cell_A": [[5.0567, -8.3857, 0.0], [5.0567, 8.3857, 0.0], [0.0, 0.0, 24.0057]], "boundary_at_z_A": 12.0, "symbols": "Cu Cu Cu Cu Cu Cu Cu Cu Cu Cu Cu Cu Cu Cu Cu Cu Cu Cu Cu Cu Cu Cu Cu Cu Cu Cu Cu Cu Cu Cu Cu Cu Cu Cu Cu Cu Cu Cu Cu Cu Cu Cu Cu Cu Cu Cu Cu Cu Cu Cu Cu Cu Cu Cu Cu Cu Cu Cu Cu Cu Cu Cu Cu Cu Cu Cu Cu Cu Cu Cu Cu Cu Cu Cu Cu Cu Cu Cu Cu Cu Cu Cu Cu Cu Cu Cu Cu Cu Cu Cu Cu Cu Cu Cu Cu Cu Cu Cu Cu Cu Cu Cu Cu Cu Cu Cu Cu Cu Cu Cu Cu Cu Cu Cu Cu Cu Cu Cu Cu Cu Cu Cu Cu Cu Cu Cu Cu Cu Cu Cu Cu Cu Cu Cu Cu Cu Cu Cu Cu Cu Cu Cu Cu Cu Cu Cu Cu Cu Cu Cu Cu Cu Cu Cu Cu Cu Cu Cu Cu Cu Cu Cu Cu Cu Cu Cu Cu Cu Cu Cu Cu Cu Cu Cu Cu Cu H", "lowest_form_A": [[3.16, 2.12, 0.0], [1.9, 0.2, 1.2], [1.9, 0.2, 22.81], [5.69, 2.12, 0.0], [4.42, 0.2, 1.2], [4.42, 0.2, 22.81], [6.95, 6.31, 0.0], [5.69, 4.39, 1.2], [5.69, 4.39, 22.81], [6.95, -2.08, 0.0], [5.69, -4.0, 1.2], [5.69, -4.0, 22.81], [8.22, 2.12, 0.0], [6.95, 0.2, 1.2], [6.95, 0.2, 22.81], [9.48, 6.31, 0.0], [8.22, 4.39, 1.2], [8.22, 4.39, 22.81], [9.48, -2.08, 0.0], [8.22, -4.0, 1.2], [8.22, -4.0, 22.81], [10.75, 2.12, 0.0], [9.48, 0.2, 1.2], [9.48, 0.2, 22.81], [1.9, 2.47, 2.2], [0.64, 0.57, 3.32], [3.17, 2.85, 4.37], [1.9, 0.95, 5.47], [1.91, 3.24, 6.52], [0.64, 1.34, 7.62], [3.18, 3.62, 8.66], [1.91, 1.71, 9.78], [1.88, 4.0, 10.79], [0.64, 2.06, 12.0], [1.88, 4.0, 13.22], [1.91, 1.71, 14.22], [3.18, 3.62, 15.34], [0.64, 1.34, 16.39], [1.91, 3.24, 17.48], [1.9, 0.95, 18.54], [3.17, 2.85, 19.64], [0.64, 0.57, 20.68], [1.9, 2.47, 21.8], [4.43, 2.47, 2.2], [3.16, 0.57, 3.32], [5.7, 2.85, 4.37], [4.43, 0.95, 5.47], [4.43, 3.24, 6.52], [3.17, 1.34, 7.62], [5.7, 3.62, 8.67], [4.44, 1.71, 9.78], [4.47, 4.0, 10.79], [3.18, 2.01, 12.0], [4.48, 4.0, 13.22], [4.45, 1.71, 14.22], [5.71, 3.62, 15.34], [3.18, 1.34, 16.39], [4.44, 3.24, 17.48], [4.43, 0.95, 18.54], [5.7, 2.85, 19.64], [3.16, 0.57, 20.68], [4.43, 2.47, 21.8], [5.69, 6.66, 2.2], [4.43, 4.76, 3.33], [6.96, 7.04, 4.37], [5.7, 5.15, 5.47], [5.7, 7.43, 6.52], [4.44, 5.53, 7.62], [6.97, 7.81, 8.67], [5.71, 5.92, 9.8], [5.71, 8.19, 10.8], [4.45, 6.3, 12.0], [5.72, 8.19, 13.2], [5.71, 5.92, 14.21], [6.97, 7.81, 15.34], [4.44, 5.53, 16.38], [5.7, 7.43, 17.48], [5.7, 5.15, 18.54], [6.96, 7.04, 19.64], [4.43, 4.76, 20.68], [5.69, 6.66, 21.8], [5.69, -1.72, 2.2], [4.43, -3.62, 3.32], [6.96, -1.34, 4.37], [5.7, -3.24, 5.47], [5.7, -0.95, 6.52], [4.43, -2.85, 7.62], [6.96, -0.57, 8.67], [5.7, -2.47, 9.8], [5.7, -0.2, 10.8], [4.45, -2.13, 12.0], [5.7, -0.2, 13.2], [5.7, -2.47, 14.21], [6.97, -0.57, 15.34], [4.44, -2.85, 16.39], [5.7, -0.95, 17.48], [5.7, -3.24, 18.54], [6.96, -1.34, 19.64], [4.43, -3.62, 20.68], [5.69, -1.72, 21.8], [6.96, 2.47, 2.2], [5.69, 0.57, 3.32], [8.22, 2.85, 4.37], [6.96, 0.95, 5.47], [6.96, 3.24, 6.52], [5.7, 1.34, 7.62], [8.23, 3.62, 8.67], [6.97, 1.72, 9.79], [6.98, 3.99, 10.81], [5.73, 2.06, 12.0], [6.98, 3.99, 13.2], [6.97, 1.72, 14.21], [8.23, 3.62, 15.34], [5.7, 1.34, 16.39], [6.96, 3.24, 17.48], [6.96, 0.95, 18.54], [8.22, 2.85, 19.64], [5.69, 0.57, 20.68], [6.95, 2.47, 21.8], [8.22, 6.66, 2.2], [6.96, 4.76, 3.32], [9.49, 7.05, 4.37], [8.22, 5.15, 5.47], [8.23, 7.43, 6.52], [6.97, 5.53, 7.62], [9.49, 7.81, 8.67], [8.23, 5.91, 9.79], [8.24, 8.18, 10.8], [6.98, 6.26, 12.0], [8.24, 8.18, 13.2], [8.24, 5.91, 14.21], [9.5, 7.81, 15.34], [6.97, 5.53, 16.38], [8.23, 7.43, 17.48], [8.23, 5.15, 18.54], [9.49, 7.05, 19.64], [6.96, 4.76, 20.68], [8.22, 6.66, 21.8], [8.22, -1.72, 2.2], [6.96, -3.62, 3.33], [9.49, -1.34, 4.37], [8.22, -3.24, 5.47], [8.23, -0.95, 6.53], [6.96, -2.85, 7.62], [9.5, -0.57, 8.67], [8.23, -2.46, 9.79], [8.24, -0.19, 10.81], [6.97, -2.08, 12.0], [8.24, -0.19, 13.2], [8.24, -2.46, 14.22], [9.5, -0.57, 15.34], [6.97, -2.85, 16.38], [8.23, -0.95, 17.48], [8.23, -3.24, 18.54], [9.49, -1.34, 19.64], [6.96, -3.62, 20.68], [8.22, -1.72, 21.8], [9.48, 2.47, 2.2], [8.22, 0.57, 3.32], [10.75, 2.85, 4.37], [9.49, 0.95, 5.47], [9.49, 3.24, 6.52], [8.23, 1.34, 7.62], [10.76, 3.62, 8.67], [9.5, 1.72, 9.79], [9.49, 3.99, 10.81], [8.24, 2.07, 12.0], [9.5, 3.99, 13.2], [9.5, 1.72, 14.21], [10.76, 3.62, 15.34], [8.23, 1.34, 16.38], [9.49, 3.24, 17.48], [9.49, 0.95, 18.54], [10.75, 2.85, 19.64], [8.22, 0.57, 20.68], [9.48, 2.47, 21.8], [3.18, 3.78, 12.0]], "top_of_the_easiest_route_A": [[3.16, 2.12, 0.0], [1.9, 0.2, 1.2], [1.9, 0.2, 22.81], [5.69, 2.12, 0.0], [4.42, 0.2, 1.2], [4.42, 0.2, 22.81], [6.95, 6.31, 0.0], [5.69, 4.39, 1.2], [5.69, 4.39, 22.81], [6.95, -2.08, 0.0], [5.69, -4.0, 1.2], [5.69, -4.0, 22.81], [8.22, 2.12, 0.0], [6.95, 0.2, 1.2], [6.95, 0.2, 22.81], [9.48, 6.31, 0.0], [8.22, 4.39, 1.2], [8.22, 4.39, 22.81], [9.48, -2.08, 0.0], [8.22, -4.0, 1.2], [8.22, -4.0, 22.81], [10.75, 2.12, 0.0], [9.48, 0.2, 1.2], [9.48, 0.2, 22.81], [1.9, 2.47, 2.2], [0.63, 0.57, 3.32], [3.16, 2.85, 4.37], [1.9, 0.95, 5.47], [1.9, 3.24, 6.52], [0.64, 1.34, 7.62], [3.17, 3.62, 8.66], [1.91, 1.72, 9.79], [1.92, 4.0, 10.81], [0.65, 2.08, 12.0], [1.9, 3.98, 13.2], [1.93, 1.72, 14.21], [3.18, 3.61, 15.35], [0.65, 1.34, 16.38], [1.91, 3.24, 17.49], [1.91, 0.95, 18.54], [3.17, 2.85, 19.64], [0.64, 0.57, 20.68], [1.9, 2.47, 21.8], [4.42, 2.47, 2.2], [3.16, 0.57, 3.32], [5.69, 2.85, 4.37], [4.43, 0.96, 5.46], [4.43, 3.24, 6.52], [3.17, 1.34, 7.62], [5.7, 3.62, 8.67], [4.44, 1.72, 9.79], [4.43, 3.99, 10.8], [3.17, 2.05, 11.99], [4.42, 3.85, 13.21], [4.45, 1.67, 14.23], [5.71, 3.6, 15.35], [3.18, 1.33, 16.39], [4.44, 3.23, 17.49], [4.44, 0.95, 18.54], [5.7, 2.85, 19.64], [3.17, 0.57, 20.68], [4.43, 2.47, 21.8], [5.69, 6.66, 2.2], [4.43, 4.76, 3.32], [6.96, 7.05, 4.37], [5.69, 5.15, 5.46], [5.69, 7.43, 6.52], [4.43, 5.53, 7.62], [6.97, 7.82, 8.66], [5.71, 5.91, 9.77], [5.71, 8.21, 10.79], [4.41, 6.38, 11.89], [5.72, 8.2, 13.2], [5.78, 5.93, 14.28], [6.99, 7.82, 15.34], [4.44, 5.53, 16.39], [5.71, 7.43, 17.48], [5.7, 5.14, 18.54], [6.96, 7.04, 19.64], [4.43, 4.76, 20.68], [5.69, 6.66, 21.8], [5.69, -1.72, 2.2], [4.43, -3.62, 3.32], [6.96, -1.34, 4.37], [5.69, -3.24, 5.46], [5.69, -0.95, 6.52], [4.43, -2.85, 7.62], [6.96, -0.57, 8.66], [5.7, -2.48, 9.79], [5.69, -0.2, 10.8], [4.44, -2.13, 12.0], [5.71, -0.22, 13.19], [5.73, -2.48, 14.21], [6.98, -0.58, 15.33], [4.45, -2.86, 16.39], [5.71, -0.96, 17.48], [5.71, -3.24, 18.54], [6.96, -1.34, 19.64], [4.43, -3.62, 20.68], [5.69, -1.72, 21.81], [6.95, 2.47, 2.2], [5.69, 0.57, 3.32], [8.22, 2.85, 4.37], [6.96, 0.95, 5.47], [6.96, 3.24, 6.52], [5.69, 1.34, 7.62], [8.23, 3.62, 8.67], [6.96, 1.72, 9.79], [6.97, 3.99, 10.8], [5.72, 2.05, 11.99], [7.0, 3.97, 13.2], [6.97, 1.71, 14.21], [8.24, 3.62, 15.34], [5.71, 1.32, 16.39], [6.97, 3.23, 17.49], [6.97, 0.95, 18.54], [8.23, 2.85, 19.64], [5.7, 0.57, 20.68], [6.96, 2.47, 21.81], [8.22, 6.66, 2.2], [6.96, 4.76, 3.32], [9.48, 7.05, 4.36], [8.22, 5.15, 5.46], [8.22, 7.43, 6.52], [6.96, 5.53, 7.61], [9.49, 7.81, 8.66], [8.23, 5.91, 9.79], [8.23, 8.18, 10.8], [6.98, 6.28, 11.99], [8.24, 8.16, 13.2], [8.27, 5.9, 14.21], [9.51, 7.8, 15.34], [6.99, 5.53, 16.4], [8.24, 7.43, 17.49], [8.23, 5.14, 18.54], [9.49, 7.04, 19.64], [6.96, 4.76, 20.68], [8.22, 6.66, 21.8], [8.22, -1.72, 2.2], [6.95, -3.62, 3.32], [9.48, -1.34, 4.37], [8.22, -3.24, 5.46], [8.22, -0.95, 6.52], [6.96, -2.85, 7.62], [9.49, -0.57, 8.67], [8.22, -2.47, 9.77], [8.21, -0.18, 10.79], [6.96, -2.12, 11.99], [8.23, -0.18, 13.19], [8.26, -2.49, 14.19], [9.5, -0.57, 15.33], [6.98, -2.86, 16.37], [8.24, -0.96, 17.48], [8.23, -3.24, 18.54], [9.49, -1.34, 19.63], [6.96, -3.62, 20.68], [8.22, -1.72, 21.8], [9.48, 2.47, 2.2], [8.22, 0.57, 3.32], [10.75, 2.85, 4.37], [9.49, 0.96, 5.47], [9.49, 3.24, 6.52], [8.22, 1.34, 7.62], [10.76, 3.62, 8.67], [9.49, 1.73, 9.79], [9.5, 4.0, 10.8], [8.24, 2.08, 12.0], [9.51, 3.99, 13.2], [9.5, 1.72, 14.21], [10.76, 3.62, 15.34], [8.24, 1.34, 16.38], [9.5, 3.24, 17.48], [9.5, 0.95, 18.53], [10.75, 2.85, 19.64], [8.22, 0.57, 20.68], [9.48, 2.47, 21.81], [4.91, 5.37, 13.04]]}, "run_times": ["search for forms and paths on the learned potential PET-MAD, 14 runs (108 to 177 atoms): 2 to 257 s each on 8 vCPUs (AMD EPYC, Intel Xeon).", "search for forms and paths on the learned potential PET-MAD (177 atoms): 2,859 s on 16 vCPUs (AMD EPYC).", "force constants on the learned potential PET-MAD, from which DFT's optimiser starts, 12 runs (176 to 177 atoms): 49 to 127 s each on 8 vCPUs (AMD EPYC, Intel Xeon).", "r²SCAN relaxations of forms, paths and saddles in the DFT code, 6 runs (176 to 177 atoms): 116 to 432 s each on 16 vCPUs (AMD EPYC).", "r²SCAN single point, with a search for lower electronic states, in the DFT code, 14 runs (108 to 177 atoms): 42 to 84 s each on one H100.", "PBEsol stresses of the perfect crystal, for its lattice, in the DFT code (1 atoms): 4 s on 16 vCPUs (AMD EPYC).", "PBEsol single point, with a search for lower electronic states, in the DFT code, 4 runs (109 to 176 atoms): 425 to 973 s each on 16 vCPUs (AMD EPYC 9755, Intel Xeon 6975P-C).", "RPBE stresses of the perfect crystal, for its lattice, in the DFT code (1 atoms): 5 s on 16 vCPUs (AMD EPYC).", "RPBE single point, with a search for lower electronic states, in the DFT code, 4 runs (109 to 176 atoms): 444 to 917 s each on 16 vCPUs (AMD EPYC, Intel Xeon 6975P-C, Intel Xeon Platinum 8375C).", "r²SCAN relaxations of forms, paths and saddles in the DFT code, 11 runs (177 atoms): 10 to 44 s each on one H100.", "PBEsol single point, with a search for lower electronic states, in the DFT code, 7 runs (108 to 177 atoms): 22 to 48 s each on one H100.", "RPBE single point, with a search for lower electronic states, in the DFT code, 7 runs (108 to 177 atoms): 26 to 40 s each on one H100.", "r²SCAN relaxations of forms, paths and saddles in the DFT code, 4 runs (108 to 109 atoms): 180 to 434 s each on 8 vCPUs (AMD EPYC, AMD EPYC 9755).", "r²SCAN single point, with a search for lower electronic states, in the DFT code, 4 runs (108 to 109 atoms): 494 to 592 s each on 16 vCPUs (AMD EPYC)."]}